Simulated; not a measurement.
{"material": "amorphous Si₉₀Ti₁₀ oxide", "family": "silicate, aluminate and oxynitride glasses", "design": {"Al": 0, "Mg": 0, "Sr": 0, "La": 0, "Y": 0, "Sc": 0, "Ta": 0, "Ti": 10, "nitrogen": 0}, "nominal_atomic_percent": {"Si": 30.0, "Ti": 3.33, "O": 66.67}, "method": "One small cell of this glass, which a learned potential quenched from the melt. r²SCAN in the DFT code relaxed the atoms without spin, in a cell whose volume the potential had set, and HSE06 was run on the result. A gap lies between a cell's highest filled and lowest empty levels at Γ, so tail and defect states count. The formation energy is from the elements' crystals and O₂ and N₂ molecules, with no correction. The quench is many orders of magnitude faster than any real melt's, and the glass has no hydrogen or pores, so a deposited film may be denser or lighter. This composition may crystallise or unmix when it is really melted.", "check_against_measurements": "None of these values has been checked against measurements.", "atoms_in_the_cell": {"O": 52, "Si": 24, "Ti": 2}, "shows_crystalline_order": false, "formation_energy_ev_per_atom": -2.951, "r2scan_gap_ev": 4.63, "hse06_gap_ev": 6.024, "relaxation": {"converged": true, "steps": 5, "energy_change_ev": -0.057, "largest_force_left_ev_per_angstrom": 0.037}, "structure_from_the_learned_potential": {"cubic_cell_side_angstrom": 10.649, "positions_angstrom": {"O": [[3.796, 8.288, 9.215], [10.325, 5.672, 3.035], [6.051, 7.595, 8.034], [6.233, 6.066, 6.101], [5.67, 6.816, 10.397], [3.51, 10.083, 4.564], [3.69, 0.435, 8.944], [10.523, 2.805, 3.592], [4.05, 6.925, 4.987], [9.883, 10.552, 8.948], [10.577, 10.197, 0.766], [6.457, 7.844, 4.134], [1.404, 0.991, 4.544], [7.073, 8.223, 1.389], [8.465, 3.674, 1.832], [7.099, 3.396, 10.266], [5.935, 4.589, 1.553], [5.313, 2.584, 3.146], [7.717, 0.829, 10.167], [4.625, 0.777, 6.549], [1.608, 9.716, 9.469], [0.729, 3.678, 1.045], [8.461, 1.765, 7.815], [2.895, 9.483, 7.072], [2.579, 3.812, 9.839], [8.053, 7.891, 9.587], [6.543, 4.646, 4.029], [9.958, 0.148, 3.237], [4.301, 7.636, 2.463], [3.354, 1.126, 2.535], [5.652, 10.493, 2.676], [0.957, 1.623, 10.027], [5.832, 1.795, 8.742], [8.511, 7.836, 6.903], [10.258, 3.47, 6.715], [1.9, 4.72, 7.453], [4.0, 5.031, 3.207], [10.265, 6.001, 7.388], [1.715, 9.84, 2.66], [9.388, 1.446, 5.432], [5.412, 1.586, 0.726], [10.416, 8.218, 2.603], [8.646, 5.764, 5.269], [0.066, 4.036, 9.201], [5.283, 8.884, 6.084], [4.132, 5.659, 8.565], [7.474, 9.926, 8.023], [1.953, 6.802, 3.413], [7.969, 5.82, 0.469], [3.838, 3.007, 7.742], [10.592, 7.383, 5.111], [7.658, 3.562, 6.135]], "Si": [[6.486, 1.896, 10.198], [7.207, 7.205, 0.142], [5.545, 7.404, 5.426], [10.47, 1.329, 4.235], [3.171, 4.337, 8.402], [5.394, 4.197, 3.012], [1.091, 3.24, 10.196], [4.086, 9.964, 6.06], [8.381, 0.436, 8.72], [8.913, 2.573, 6.512], [0.137, 9.755, 2.292], [3.543, 6.587, 3.476], [2.503, 0.233, 3.594], [7.253, 4.979, 5.416], [4.457, 1.523, 7.985], [7.526, 8.309, 8.105], [7.376, 4.372, 0.863], [9.514, 6.783, 6.177], [3.005, 9.617, 8.697], [0.358, 7.044, 3.562], [0.297, 4.568, 7.678], [4.859, 7.061, 9.023], [4.96, 1.268, 2.259], [0.45, 0.068, 9.982]], "Ti": [[10.167, 4.027, 2.349], [5.831, 8.65, 2.64]]}}, "structure_relaxed_by_dft": {"cubic_cell_side_angstrom": 10.649, "positions_angstrom": {"O": [[3.806, 8.31, 9.219], [10.323, 5.682, 3.007], [6.056, 7.627, 8.064], [6.226, 6.075, 6.109], [5.668, 6.812, 10.398], [3.5, 10.101, 4.58], [3.659, 0.457, 8.95], [10.471, 2.825, 3.591], [4.049, 6.893, 4.959], [9.903, 10.578, 8.944], [10.578, 10.202, 0.776], [6.448, 7.836, 4.127], [1.402, 1.038, 4.515], [7.085, 8.19, 1.403], [8.475, 3.66, 1.815], [7.109, 3.386, 10.255], [5.947, 4.578, 1.547], [5.298, 2.593, 3.158], [7.735, 0.825, 10.163], [4.634, 0.762, 6.571], [1.6, 9.691, 9.486], [0.72, 3.676, 1.041], [8.462, 1.773, 7.813], [2.883, 9.499, 7.086], [2.584, 3.811, 9.835], [8.058, 7.889, 9.602], [6.524, 4.664, 4.032], [9.962, 0.161, 3.234], [4.314, 7.664, 2.468], [3.366, 1.113, 2.526], [5.664, 10.497, 2.693], [0.986, 1.618, 10.047], [5.84, 1.759, 8.753], [8.512, 7.807, 6.913], [10.237, 3.485, 6.702], [1.902, 4.7, 7.452], [3.987, 5.042, 3.149], [10.282, 5.999, 7.385], [1.708, 9.841, 2.684], [9.389, 1.442, 5.434], [5.444, 1.583, 0.747], [10.395, 8.229, 2.608], [8.644, 5.734, 5.285], [0.069, 4.003, 9.186], [5.248, 8.853, 6.082], [4.118, 5.681, 8.563], [7.518, 9.918, 8.021], [1.948, 6.837, 3.398], [7.982, 5.802, 0.447], [3.866, 3.019, 7.751], [10.579, 7.369, 5.103], [7.628, 3.548, 6.127]], "Si": [[6.505, 1.885, 10.207], [7.209, 7.187, 0.144], [5.527, 7.39, 5.404], [10.463, 1.346, 4.225], [3.175, 4.342, 8.405], [5.38, 4.204, 3.001], [1.097, 3.237, 10.196], [4.073, 9.963, 6.074], [8.395, 0.443, 8.719], [8.904, 2.581, 6.501], [0.14, 9.761, 2.304], [3.537, 6.595, 3.449], [2.503, 0.249, 3.596], [7.234, 4.974, 5.426], [4.458, 1.522, 7.997], [7.545, 8.302, 8.119], [7.385, 4.361, 0.855], [9.515, 6.761, 6.175], [2.997, 9.63, 8.705], [0.343, 7.043, 3.548], [0.298, 4.558, 7.676], [4.857, 7.076, 9.029], [4.973, 1.263, 2.277], [0.462, 0.073, 9.996]], "Ti": [[10.164, 4.03, 2.335], [5.844, 8.649, 2.634]]}}, "run_times": ["a learned potential's quench at 7 K/ps in LAMMPS, 4 melts to a run, 4 runs (399 atoms): 2,627 to 3,083 s each on 4 vCPUs (Intel Xeon).", "a learned potential's quench of 6 small cells in LAMMPS (81 atoms): 239 s on 4 vCPUs (AMD EPYC).", "r²SCAN relaxation, 6 runs (78 to 81 atoms): 16 to 62 s each on 16 vCPUs (AMD EPYC, Intel Xeon).", "r²SCAN single point, 6 runs (78 to 81 atoms): 6 to 16 s each on 16 vCPUs (AMD EPYC, Intel Xeon).", "HSE06 single point, 6 runs (78 to 81 atoms): 13 to 71 s each on 16 vCPUs (AMD EPYC, Intel Xeon)."]}